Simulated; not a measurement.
{"material": "Fm-3m ThP(100) on Fm-3m RbF(100)", "family": "metals on semiconductors and insulators", "design": {"substrate": "RbF", "film": "ThP", "fit": 1}, "method": "One abrupt interface between two stoichiometric slabs in vacuum, at 0 K, with the film strained to the substrate. Indices are on the axes of each space group's standard setting. Each crystal was relaxed beforehand in r²SCAN+rVV10 in VASP. The learned potential PET-MAD ranked its faces and endings, and with D3 chose the arrangement, and but for magnetic metals and some other magnets set the film's thinning and inner displacements and each slab's far face, which DFT holds as they are. r²SCAN+rVV10 in our DFT code (PAW, 480 eV, dipole correction) relaxed up to 6 Å on each side of the interface, and the same atoms of each slab alone, for up to three pairs of endings. The values are those of the pair with the highest work of separation less the cost of its two cuts, which is the potential's less what the bare slabs gain in DFT. Band edges are those of the unstrained bulk crystals in HSE06, plus any spin–orbit shift from r²SCAN in VASP, lined up by the atoms' potentials in each slab's middle, and followed to the interface along any field there.", "check_against_measurements": {"summary": "The barriers were compared with published measurements on 249 pairs, whatever face was measured and with a pair's two barriers related by its measured gap, and were 0.45 eV off for electrons and 0.53 for holes (root mean square), with the largest misses on wide gaps. Their differences between two substrates under one metal beat predicting none, though for electrons only narrowly without the gaps of over 5 eV, but those between two metals on one substrate didn't: they were 0.44 eV off against 0.38, though 70% of those measured at 0.2 eV or more had the right sign. The works were compared with those of 62 pairs, mostly from liquid drops on ceramics or glass and then raised by 28% (the median by which the solid metals' calculated surface energies exceed their liquids' measured surface tensions), and were 0.76 J/m² too high on average, most of all on nitrides, SiC and diamond, and their differences were worse than predicting none (1.04 against 0.54 J/m²). The dipole is unchecked. Where two metals' barriers were calculated to differ by 0.65 eV or more, the measured difference was typically a third of that, so a ranking of metals is the calculation's, and may not hold in real contacts. The 25 electron barriers that were calculated at 0.6 eV or less, with 1.5 eV or more for holes, were 0.5 eV too low on average. About a fifth of the library was added after this comparison: most of its magnets, ordered alloys and semimetals, every crystal of over 24 atoms, and those with Pr, Nd or a noble gas. Eleven electron barriers with those metals, seven of them Cr's, were then 0.77 eV off, or 0.43 without Cr on BN, which was 2.2 eV too low. Three more were stopped unfinished.", "properties": {"electron barrier": {"bar": "missed, with an error in a change of substrate of 0.63 eV, against a bar of 0.40 and 1.31 for predicting no change", "least_change_taken_as_resolved": "0.65 eV"}, "hole barrier": {"bar": "missed, with an error in a change of substrate of 0.80 eV, against a bar of 0.40 and 1.71 for predicting no change", "least_change_taken_as_resolved": "0.8 eV"}}, "failed": {"a barrier's change between two metals on one substrate": "an error of 0.44 eV, against a bar of 0.40 and 0.38 for predicting no change", "work of separation": "an error in a change of 1.04 J/m², against a bar of 0.45 and 0.54 for predicting no change"}}, "known_limit": "Against measurements of liquid metals on crystals with a gap, this method's works of separation did worse than predicting no change. They are those of ideal, clean faces, and can be many times the measured ones, above all on diamond, SiC and nitrides. Our DFT code often warns that a k-mesh, which is shifted off Γ, lacks the crystal's symmetry. For 107 bulk crystals with that warning, the HSE06 gaps were within 0.1 eV of VASP's. Its effect on the slabs is untested.", "warnings": ["Nothing tests how far the two crystals would react in time, or whether this interface could be grown. Other faces, endings or oxygen contents can give very different values."], "caution": "Some of these results are doubtful; see the notes after them.", "substrate": {"formula": "RbF", "space_group": "Fm-3m", "lattice_lengths_A": [5.588, 5.588, 5.588], "face": "(100)", "cells_in_the_ending": 1, "outer_planes_before_relaxing": "RbF, RbF at 2.8 Å", "on_the_relaxed_bare_face": "each element's outermost atom lies at a depth of 0.0 Å for Rb and 0.1 Å for F", "hse06_gap_eV": 7.74, "r2scan_rvv10_gap_without_spin_orbit_coupling_eV": 6.35, "spin_orbit_coupling_included": true, "bare_ionisation_energy_eV": 7.3, "bare_electron_affinity_eV": -0.44}, "film": {"formula": "ThP", "space_group": "Fm-3m", "lattice_lengths_A": [5.854, 5.854, 5.854], "face": "(100)", "cells_in_the_ending": 1, "outer_planes_before_relaxing": "ThP, ThP at 2.9 Å", "on_the_relaxed_bare_face": "each element's outermost atom lies at a depth of 0.0 Å for P and 0.3 Å for Th", "note": "The lattice lengths are the unstrained crystal's, and the bare levels the strained film's.", "bare_work_function_eV": 3.03}, "fit": "1 cell of ThP(100) on 1 of RbF(100), with [01-1] along [011], in 15.6 Å² and 22 atoms; the film is strained by −4.5% and −4.5% in the plane and +0.9% along its normal", "values": {"electron_barrier_eV": 0.39, "hole_barrier_eV": 7.35, "work_of_separation_J_per_m2": 0.75, "shortest_distance_across_A": 2.73, "interface_dipole_eV": 3.07}, "standard_errors": {"electron_barrier_eV": 0.2, "hole_barrier_eV": 0.2, "interface_dipole_eV": 0.2}, "definitions": {"electron_barrier_eV": "The substrate's conduction edge less the Fermi level.", "hole_barrier_eV": "The Fermi level less the substrate's valence edge.", "work_of_separation_J_per_m2": "The energy to part the interface into two relaxed slabs, with the film still strained.", "shortest_distance_across_A": "The shortest distance between an atom of the substrate and one of the film.", "interface_dipole_eV": "How far joining raises the film's levels against the substrate's, from where a common vacuum level puts them.", "standard_errors": "Rough allowances for tied endings, a field in a slab, charge in r²SCAN's bands or a semimetal's gap on the k-mesh. They aren't statistical, and leave out the method's own error."}, "search": ["the learned potential PET-MAD, with D3's dispersion, relaxed 32 placings, and has a work of separation of 1.06 J/m² for this one", "RbF ends, before relaxing and in one cell of its face, in RbF, RbF at 2.8 Å", "ThP ends, before relaxing and in one cell of its face, in ThP, ThP at 2.9 Å"], "other_endings": [], "bonding": "shortest distance across 2.73 Å (Th–F, the film's atom first); contacts within 1.17 times their covalent radii and 0.7 Å of both atoms' shortest: Th–F 6.4 per nm² at 2.73 Å, P–Rb 6.4 per nm² at 3.10 Å", "structure": {"cell_A": [[3.951, 0.0, 0.0], [0.0, 3.951, 0.0], [0.0, 0.0, 43.2]], "symbols": "Rb F Rb F Rb F Rb F Rb F Rb F Rb F Th P Th P Th P Th P", "substrate_atoms": 14, "positions_from_the_learned_potential_A": [[0.0, 0.0, 7.14], [1.98, 1.98, 7.19], [1.99, 1.98, 9.94], [0.0, 0.0, 9.91], [0.0, 0.0, 12.74], [1.98, 1.98, 12.74], [1.98, 1.98, 15.53], [3.95, 0.0, 15.53], [0.0, 0.0, 18.33], [1.98, 1.98, 18.33], [1.97, 1.98, 21.02], [3.93, 3.95, 21.25], [0.09, 0.11, 23.95], [2.06, 2.09, 24.59], [0.08, 0.11, 35.83], [2.06, 2.08, 36.06], [2.05, 2.08, 33.0], [0.08, 0.11, 33.01], [0.08, 0.11, 30.1], [2.06, 2.09, 30.02], [2.06, 2.09, 27.12], [0.08, 0.11, 27.15]], "relaxed_positions_A": [[0.0, 0.0, 7.14], [1.98, 1.98, 7.19], [1.99, 1.98, 9.94], [0.0, 0.0, 9.91], [0.0, 0.0, 12.74], [1.98, 1.98, 12.74], [1.98, 1.98, 15.53], [3.95, 0.0, 15.53], [0.0, 0.0, 18.33], [1.98, 1.98, 18.33], [2.0, 2.01, 21.18], [3.97, 3.98, 21.1], [0.06, 0.08, 23.95], [2.03, 2.06, 24.36], [0.07, 0.09, 35.77], [2.05, 2.07, 36.01], [2.04, 2.07, 32.95], [0.07, 0.1, 32.96], [0.07, 0.09, 30.07], [2.04, 2.07, 29.97], [2.04, 2.07, 27.09], [0.07, 0.09, 27.05]], "largest_force_eV_per_A": 0.04}, "notes_on_the_results": {"warnings": ["The Fermi level has reached r²SCAN's own conduction band, whose carriers hold it back, so the barriers are less sure. The edges are read just behind the relaxed atoms."]}, "run_times": ["structure search with the learned potential PET-MAD and D3 (22 atoms): 85 s on 16 vCPUs (AMD EPYC).", "r²SCAN+rVV10 potentials and edges of a bulk crystal in our DFT code (2 atoms): 7 s on 16 vCPUs (AMD EPYC).", "HSE06 band edges of a bulk crystal in our DFT code (2 atoms): 4 s on 16 vCPUs (AMD EPYC).", "r²SCAN+rVV10 relaxation of a slab in our DFT code (22 atoms): 436 s on 16 vCPUs (AMD EPYC).", "r²SCAN+rVV10 single point of a slab in our DFT code (22 atoms): 99 s on 16 vCPUs (AMD EPYC).", "r²SCAN+rVV10 relaxation of a slab in our DFT code, 2 runs (8 to 14 atoms): 19 to 53 s each on 16 vCPUs (Intel Xeon).", "r²SCAN+rVV10 single point of a slab in our DFT code, 2 runs (8 to 14 atoms): 12 s each on 16 vCPUs (AMD EPYC, Intel Xeon)."]}